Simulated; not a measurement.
{"formula": "CaYF5", "space_group": "C2/c", "property": "dielectric response", "method": {"name": "r²SCAN perturbation theory, at 0 K", "program": "dft", "known_error": "In our tests against measurements, in r²SCAN, electronic permittivities of main-group and closed-shell compounds were typically 4% too high (65 crystals)."}, "notes": ["The indices and the reflectance, at normal incidence, hold well below the gap and above the vibrations, and the polarisability is by Clausius and Mossotti's relation. A single permittivity is a mean over directions, and the single index and the reflectance follow from the mean electronic permittivity. The principal indices are listed lowest first, and the birefringence is their spread.", "Tensors have x along a and y in the plane of a and b, and a Born tensor is that of the atom at its site's listed position, with a row for each direction of the field. An element's sites are numbered in the structure's order.", "The listed frequencies are harmonic, at Γ and transverse, with each degenerate set given once, and a negative one is imaginary. Stability away from Γ wasn't calculated.", "The remaining notes are on the crystal's structure and ground state.", "The gap of a halide in r²SCAN is typically 25 to 35% too narrow, by our tests."], "caution": "Some of these results are doubtful; see the notes after them.", "values": {"static_permittivity": null, "electronic_permittivity": 2.39, "ionic_permittivity": null, "refractive_index": 1.55, "principal_refractive_indices": [1.527, 1.555, 1.558], "birefringence": 0.031, "reflectance_below_the_gap": 0.046, "electronic_polarisability_Å3_per_formula_unit": 6.69, "static_permittivity_tensor": null, "electronic_permittivity_tensor": [[2.37, 0, 0.05], [0, 2.42, 0], [0.05, 0, 2.39]], "born_charges_e": [{"site": "Ca", "mean": 2.47, "tensor": [[2.43, 0, 0.11], [0, 2.55, 0], [0.12, 0, 2.42]]}, {"site": "Y", "mean": 3.61, "tensor": [[3.59, 0, 0.11], [0, 3.65, 0], [0.1, 0, 3.6]]}, {"site": "F1", "mean": -1.24, "tensor": [[-1.9, 0, 0.01], [0, -0.87, 0], [0.03, 0, -0.94]]}, {"site": "F2", "mean": -1.21, "tensor": [[-1.08, 0, -0.01], [0.01, -1.36, -0.12], [-0.01, -0.12, -1.21]]}, {"site": "F3", "mean": -1.21, "tensor": [[-0.98, 0.26, -0.11], [0.23, -1.31, -0.22], [-0.11, -0.26, -1.33]]}], "infrared_active_frequencies_cm-1": [-61, 119, 134, 153, 176, 195, 203, 229, 253, 273, 283, 292, 323, 357, 366, 386, 418, 476], "permittivity_that_each_adds": null, "other_optical_frequencies_cm-1": [-4, 109, 115, 149, 171, 181, 199, 214, 231, 269, 273, 281, 303, 323, 328, 346, 374, 384, 408, 425, 430], "highest_polar_longitudinal_frequency_cm-1": 524}, "structure": {"cell": {"a": 4.204, "b": 15.231, "c": 5.536, "beta": 94.11}, "sites": [["Ca", "4e", 0, 0.1804, 0.25], ["Y", "4e", 0, 0.4222, 0.25], ["F", "4e", 0, 0.8721, 0.25], ["F", "8f", 0.0019, 0.3054, 0.9957], ["F", "8f", 0.2406, 0.4576, 0.6119]], "relaxed_in": "r²SCAN", "starting_structure": "a guess, made by putting other elements into another crystal's structure, and relaxing or resizing it with learned potentials"}, "ground_state": {"method": "r²SCAN", "program": "dft", "energy_above_hull_meV_per_atom": 51, "magnetic_order": "none"}, "notes_on_the_results": {"notes": ["The static permittivity is too unsure to count as a result. A vibration at Γ is imaginary, at 61i cm⁻¹, so in r²SCAN the crystal would distort, unless zero-point motion or heat holds it. The ions' response holds only at a minimum. Moving the atoms along the vibration at 61i cm⁻¹ would lower the space group to Cc. From the electrons and the real vibrations alone, the static permittivity would be 9.15 along b, and from 8.13 to 12.3 in the plane of a and c, with a mean of 9.87. That leaves out a polar vibration that came out imaginary or at zero, so a real crystal's value may be far higher for a field along that vibration's dipole.", "The lowest optical vibration's kinetic energy is 58% F and 40% Ca, and the highest one's 93% F.", "By site, the lowest vibration's kinetic energy is 40% Ca, 37% F1, 11% F3 and 10% F2.", "The structure's symmetry forbids piezoelectricity."]}, "run_times": {"this_property": ["r²SCAN DFPT Γ-point phonons, permittivity and Born charges with their ground state (14 atoms, 48 k-points, further k-points of its own for the field's response): 46 s on 16 vCPUs (Intel Xeon)."]}}